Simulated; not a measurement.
{"material": "Fm-3m NiSi₂(110) on Fm-3m GeTe(100)", "family": "metals on semiconductors and insulators", "design": {"substrate": "GeTe Fm-3m", "film": "NiSi2", "fit": 1}, "method": "One abrupt interface between two stoichiometric slabs in vacuum, at 0 K, with the film strained to the substrate. Indices are on the axes of each space group's standard setting. Each crystal was relaxed beforehand in r²SCAN+rVV10 in VASP. The learned potential PET-MAD ranked its faces and endings, and with D3 chose the arrangement, and but for magnetic metals and some other magnets set the film's thinning and inner displacements and each slab's far face, which DFT holds as they are. r²SCAN+rVV10 in our DFT code (PAW, 480 eV, dipole correction) relaxed up to 6 Å on each side of the interface, and the same atoms of each slab alone, for up to three pairs of endings. The values are those of the pair with the highest work of separation less the cost of its two cuts, which is the potential's less what the bare slabs gain in DFT. Band edges are those of the unstrained bulk crystals in HSE06, plus any spin–orbit shift from r²SCAN in VASP, lined up by the atoms' potentials in each slab's middle, and followed to the interface along any field there.", "check_against_measurements": {"summary": "The barriers were compared with published measurements on 249 pairs, whatever face was measured and with a pair's two barriers related by its measured gap, and were 0.45 eV off for electrons and 0.53 for holes (root mean square), with the largest misses on wide gaps. Their differences between two substrates under one metal beat predicting none, though for electrons only narrowly without the gaps of over 5 eV, but those between two metals on one substrate didn't: they were 0.44 eV off against 0.38, though 70% of those measured at 0.2 eV or more had the right sign. The works were compared with those of 62 pairs, mostly from liquid drops on ceramics or glass and then raised by 28% (the median by which the solid metals' calculated surface energies exceed their liquids' measured surface tensions), and were 0.76 J/m² too high on average, most of all on nitrides, SiC and diamond, and their differences were worse than predicting none (1.04 against 0.54 J/m²). The dipole is unchecked. Where two metals' barriers were calculated to differ by 0.65 eV or more, the measured difference was typically a third of that, so a ranking of metals is the calculation's, and may not hold in real contacts. The 25 electron barriers that were calculated at 0.6 eV or less, with 1.5 eV or more for holes, were 0.5 eV too low on average. About a fifth of the library was added after this comparison: most of its magnets, ordered alloys and semimetals, every crystal of over 24 atoms, and those with Pr, Nd or a noble gas. Eleven electron barriers with those metals, seven of them Cr's, were then 0.77 eV off, or 0.43 without Cr on BN, which was 2.2 eV too low. Three more were stopped unfinished.", "properties": {"electron barrier": {"bar": "missed, with an error in a change of substrate of 0.63 eV, against a bar of 0.40 and 1.31 for predicting no change", "least_change_taken_as_resolved": "0.65 eV"}, "hole barrier": {"bar": "missed, with an error in a change of substrate of 0.80 eV, against a bar of 0.40 and 1.71 for predicting no change", "least_change_taken_as_resolved": "0.8 eV"}}, "failed": {"a barrier's change between two metals on one substrate": "an error of 0.44 eV, against a bar of 0.40 and 0.38 for predicting no change", "work of separation": "an error in a change of 1.04 J/m², against a bar of 0.45 and 0.54 for predicting no change"}}, "known_limit": "Against measurements of liquid metals on crystals with a gap, this method's works of separation did worse than predicting no change. They are those of ideal, clean faces, and can be many times the measured ones, above all on diamond, SiC and nitrides. Our DFT code often warns that a k-mesh, which is shifted off Γ, lacks the crystal's symmetry. For 107 bulk crystals with that warning, the HSE06 gaps were within 0.1 eV of VASP's. Its effect on the slabs is untested.", "warnings": ["Spin–orbit coupling may close or invert GeTe's gap, which these edges don't allow for, so they may be out by a few tenths of an eV.", "Nothing tests how far the two crystals would react in time, or whether this interface could be grown. Other faces, endings or oxygen contents can give very different values."], "caution": "Some of these results are doubtful; see the notes after them.", "substrate": {"formula": "GeTe", "space_group": "Fm-3m", "lattice_lengths_A": [5.945, 5.945, 5.945], "face": "(100)", "cells_in_the_ending": 1, "outer_planes_before_relaxing": "GeTe, GeTe at 3.0 Å", "on_the_relaxed_bare_face": "each element's outermost atom lies at a depth of 0.0 Å for Te and 0.2 Å for Ge", "hse06_gap_eV": 0.28, "r2scan_rvv10_gap_without_spin_orbit_coupling_eV": 0.12, "spin_orbit_coupling_included": true, "bare_ionisation_energy_eV": 4.32, "bare_electron_affinity_eV": 4.03}, "film": {"formula": "NiSi2", "space_group": "Fm-3m", "lattice_lengths_A": [5.375, 5.375, 5.375], "face": "(110)", "cells_in_the_ending": 1, "outer_planes_before_relaxing": "NiSi₂, NiSi₂ at 1.9 Å", "on_the_relaxed_bare_face": "each element's outermost atom lies at a depth of 0.0 Å for Si and 0.1 Å for Ni", "note": "The lattice lengths are the unstrained crystal's, and the bare levels the strained film's.", "bare_work_function_eV": 4.82}, "fit": "5 cells of NiSi₂(110) on 6 of GeTe(100), with [1-11] along [01-3], in 106.0 Å² and 201 atoms; the film is strained by +4.9% and −1.1% in the plane and −1.3% along its normal", "values": {"electron_barrier_eV": 0.49, "hole_barrier_eV": -0.21, "work_of_separation_J_per_m2": 0.95, "shortest_distance_across_A": 2.4, "interface_dipole_eV": 0.29}, "standard_errors": {"electron_barrier_eV": 0.21, "hole_barrier_eV": 0.21, "interface_dipole_eV": 0.21}, "definitions": {"electron_barrier_eV": "The substrate's conduction edge less the Fermi level.", "hole_barrier_eV": "The Fermi level less the substrate's valence edge.", "work_of_separation_J_per_m2": "The energy to part the interface into two relaxed slabs, with the film still strained.", "shortest_distance_across_A": "The shortest distance between an atom of the substrate and one of the film.", "interface_dipole_eV": "How far joining raises the film's levels against the substrate's, from where a common vacuum level puts them.", "standard_errors": "Rough allowances for tied endings, a field in a slab, charge in r²SCAN's bands or a semimetal's gap on the k-mesh. They aren't statistical, and leave out the method's own error."}, "search": ["the learned potential PET-MAD, with D3's dispersion, relaxed 32 placings, and has a work of separation of 0.88 J/m² for this one", "GeTe ends, before relaxing and in one cell of its face, in GeTe, GeTe at 3.0 Å", "NiSi₂ ends, before relaxing and in one cell of its face, in NiSi₂, NiSi₂ at 1.9 Å"], "other_endings": [], "bonding": "shortest distance across 2.40 Å (Ni–Ge, the film's atom first); contacts within 1.17 times their covalent radii and 0.7 Å of both atoms' shortest: Ni–Ge 2.8 per nm² at 2.40–2.47 Å, Si–Ge 4.7 per nm² at 2.50–2.63 Å, Si–Te 1.9 per nm² at 2.63–2.66 Å, Ni–Te 1.9 per nm² at 2.68–2.84 Å", "structure": {"cell_A": [[4.204, 8.407, 0.0], [-8.407, 8.407, 0.0], [0.0, 0.0, 48.0]], "symbols": "Ge Te Ge Te Ge Te Ge Te Ge Te Ge Te Ge Te Ge Te Ge Te Ge Te Ge Te Ge Te Ge Te Ge Te Ge Te Ge Te Ge Te Ge Te Ge Te Ge Te Ge Te Ge Te Ge Te Ge Te Ge Te Ge Te Ge Te Ge Te Ge Te Ge Te Ge Te Ge Te Ge Te Ge Te Ge Te Ge Te Ge Te Ge Te Ge Te Ge Te Ge Te Ge Te Ge Te Ge Te Ge Te Ge Te Ge Te Ge Te Ni Si Si Ni Si Si Ni Si Si Ni Si Si Ni Si Si Ni Si Si Ni Si Si Ni Si Si Ni Si Si Ni Si Si Ni Si Si Ni Si Si Ni Si Si Ni Si Si Ni Si Si Ni Si Si Ni Si Si Ni Si Si Ni Si Si Ni Si Si Ni Si Si Ni Si Si Ni Si Si Ni Si Si Ni Si Si Ni Si Si Ni Si Si Ni Si Si Ni Si Si Ni Si Si Ni Si Si Ni Si Si Ni Si Si Ni Si Si Ni Si Si", "substrate_atoms": 96, "positions_from_the_learned_potential_A": [[-2.1, 6.47, 6.71], [0.0, 12.49, 6.54], [-4.21, 4.3, 9.37], [-2.1, 6.2, 9.49], [-2.1, 6.31, 12.51], [-4.2, 4.2, 12.51], [-4.2, 4.2, 15.49], [-2.1, 6.31, 15.49], [-2.1, 6.31, 18.46], [-4.2, 4.2, 18.46], [-4.2, 4.2, 21.43], [-2.1, 6.31, 21.43], [-2.35, 6.28, 24.34], [0.01, 12.6, 24.36], [-4.14, 4.86, 28.04], [-2.06, 6.36, 27.09], [-2.1, 10.68, 6.71], [-4.2, 8.29, 6.54], [-4.21, 8.5, 9.37], [-2.1, 10.41, 9.49], [-2.1, 10.51, 12.51], [-4.2, 8.41, 12.51], [-4.2, 8.41, 15.49], [-2.1, 10.51, 15.49], [-2.1, 10.51, 18.46], [-4.2, 8.41, 18.46], [-4.2, 8.41, 21.43], [-2.1, 10.51, 21.43], [-2.33, 10.47, 24.37], [-4.18, 8.39, 24.33], [-4.13, 9.21, 28.2], [-2.07, 10.6, 27.2], [-6.3, 6.47, 6.71], [-4.2, 12.49, 6.54], [-4.21, 12.7, 9.37], [-2.1, 14.61, 9.49], [-6.31, 6.31, 12.51], [-4.2, 12.61, 12.51], [-4.2, 12.61, 15.49], [-6.31, 6.31, 15.49], [-6.31, 6.31, 18.46], [-4.2, 12.61, 18.46], [-4.2, 12.61, 21.43], [-6.31, 6.31, 21.43], [-2.31, 14.7, 24.41], [-4.15, 12.6, 24.37], [-3.66, 12.89, 27.93], [-6.19, 6.55, 27.24], [-6.3, 10.68, 6.71], [-4.2, 16.69, 6.54], [-0.0, 0.09, 9.37], [-6.3, 10.41, 9.49], [-6.31, 10.51, 12.51], [0.0, 0.0, 12.51], [0.0, 0.0, 15.49], [-6.31, 10.51, 15.49], [-6.31, 10.51, 18.46], [0.0, 0.0, 18.46], [0.0, 0.0, 21.43], [-6.31, 10.51, 21.43], [-6.51, 10.55, 24.45], [-8.34, 8.42, 24.4], [0.08, 0.22, 27.72], [-6.49, 10.74, 27.44], [2.1, 6.47, 6.71], [0.0, 4.08, 6.54], [-0.0, 4.3, 9.37], [2.1, 6.2, 9.49], [2.1, 6.31, 12.51], [0.0, 4.2, 12.51], [0.0, 4.2, 15.49], [2.1, 6.31, 15.49], [2.1, 6.31, 18.46], [0.0, 4.2, 18.46], [0.0, 4.2, 21.43], [2.1, 6.31, 21.43], [1.88, 6.31, 24.27], [0.03, 4.23, 24.35], [-0.29, 4.26, 27.88], [2.11, 6.2, 28.13], [-2.1, 2.27, 6.71], [0.0, 8.29, 6.54], [-0.0, 8.5, 9.37], [2.1, 10.41, 9.49], [-2.1, 2.1, 12.51], [0.0, 8.41, 12.51], [0.0, 8.41, 15.49], [-2.1, 2.1, 15.49], [-2.1, 2.1, 18.46], [0.0, 8.41, 18.46], [0.0, 8.41, 21.43], [-2.1, 2.1, 21.43], [1.85, 10.48, 24.38], [-0.01, 8.4, 24.34], [-0.43, 8.49, 27.97], [2.03, 10.41, 27.73], [-4.2, 6.15, 41.34], [-6.56, 6.66, 41.46], [-7.72, 8.99, 41.46], [-7.14, 7.82, 39.44], [-6.09, 9.91, 39.6], [-4.84, 7.42, 39.6], [-4.2, 6.14, 37.69], [-6.5, 6.54, 37.68], [-7.79, 9.11, 37.68], [-7.14, 7.82, 35.83], [-6.09, 9.92, 35.83], [-4.83, 7.4, 35.83], [-4.21, 6.15, 33.99], [-6.52, 6.56, 33.95], [-7.77, 9.09, 33.95], [-7.16, 7.81, 32.11], [-6.08, 9.89, 32.04], [-4.84, 7.38, 32.07], [-4.17, 6.01, 30.38], [-6.48, 6.5, 30.21], [-7.81, 9.05, 30.19], [-6.72, 11.19, 41.34], [-0.67, 3.3, 41.46], [-1.84, 5.63, 41.46], [-1.26, 4.46, 39.44], [-0.2, 6.55, 39.6], [1.05, 4.06, 39.6], [-6.72, 11.19, 37.69], [-0.62, 3.18, 37.68], [-1.9, 5.74, 37.68], [-1.26, 4.46, 35.83], [-0.21, 6.56, 35.83], [1.05, 4.04, 35.83], [-6.71, 11.19, 33.94], [-0.61, 3.19, 33.97], [-1.9, 5.75, 33.98], [-1.24, 4.5, 32.18], [-0.21, 6.59, 32.07], [1.05, 4.06, 32.06], [-6.73, 11.16, 30.29], [-0.61, 3.34, 30.24], [-1.87, 5.76, 30.23], [-0.84, 7.83, 41.34], [-3.2, 8.34, 41.46], [-4.36, 10.67, 41.46], [-3.78, 9.51, 39.44], [-2.72, 11.59, 39.6], [-1.48, 9.1, 39.6], [-0.84, 7.82, 37.69], [-3.14, 8.22, 37.68], [-4.42, 10.79, 37.68], [-3.78, 9.5, 35.83], [-2.73, 11.6, 35.83], [-1.47, 9.08, 35.83], [-0.83, 7.81, 33.99], [-3.14, 8.22, 33.97], [-4.42, 10.76, 33.96], [-3.79, 9.46, 32.15], [-2.74, 11.56, 32.12], [-1.48, 9.11, 32.13], [-0.83, 7.93, 30.33], [-3.13, 8.11, 30.25], [-4.4, 10.72, 30.23], [-3.36, 12.87, 41.34], [-5.72, 13.39, 41.46], [1.52, 7.31, 41.46], [2.1, 6.14, 39.44], [3.16, 8.23, 39.6], [-4.0, 14.15, 39.6], [-3.36, 12.87, 37.69], [-5.66, 13.26, 37.68], [1.46, 7.43, 37.68], [2.1, 6.14, 35.83], [3.15, 8.24, 35.83], [-3.99, 14.13, 35.83], [-3.38, 12.87, 33.98], [-5.67, 13.3, 33.94], [1.48, 7.41, 33.94], [2.12, 6.17, 32.07], [3.16, 8.31, 32.0], [-3.98, 14.12, 32.07], [-3.33, 12.81, 30.33], [-5.61, 13.18, 30.27], [1.44, 7.56, 30.27], [2.53, 9.51, 41.34], [0.17, 10.03, 41.46], [-1.0, 12.35, 41.46], [-0.42, 11.19, 39.44], [-3.56, 4.87, 39.6], [-2.32, 2.38, 39.6], [2.52, 9.5, 37.69], [0.22, 9.9, 37.68], [-1.06, 12.47, 37.68], [-0.42, 11.18, 35.83], [-3.57, 4.88, 35.83], [-2.31, 2.36, 35.83], [2.54, 9.5, 33.95], [0.24, 9.88, 34.0], [-1.08, 12.49, 34.01], [-0.44, 11.19, 32.28], [-3.56, 4.83, 32.15], [-2.34, 2.42, 32.11], [2.44, 9.69, 30.27], [0.11, 10.07, 30.28], [-1.04, 12.33, 30.27]], "relaxed_positions_A": [[-2.1, 6.47, 6.71], [0.0, 12.49, 6.54], [-4.21, 4.3, 9.37], [-2.1, 6.2, 9.49], [-2.1, 6.31, 12.51], [-4.2, 4.2, 12.51], [-4.2, 4.2, 15.49], [-2.1, 6.31, 15.49], [-2.1, 6.31, 18.46], [-4.2, 4.2, 18.46], [-4.2, 4.2, 21.43], [-2.1, 6.31, 21.43], [-2.33, 6.33, 24.32], [-0.01, 12.58, 24.38], [-4.1, 4.97, 28.19], [-2.02, 6.35, 27.1], [-2.1, 10.68, 6.71], [-4.2, 8.29, 6.54], [-4.21, 8.5, 9.37], [-2.1, 10.41, 9.49], [-2.1, 10.51, 12.51], [-4.2, 8.41, 12.51], [-4.2, 8.41, 15.49], [-2.1, 10.51, 15.49], [-2.1, 10.51, 18.46], [-4.2, 8.41, 18.46], [-4.2, 8.41, 21.43], [-2.1, 10.51, 21.43], [-2.33, 10.52, 24.4], [-4.22, 8.38, 24.35], [-4.21, 9.27, 28.34], [-2.17, 10.57, 27.23], [-6.3, 6.47, 6.71], [-4.2, 12.49, 6.54], [-4.21, 12.7, 9.37], [-2.1, 14.61, 9.49], [-6.31, 6.31, 12.51], [-4.2, 12.61, 12.51], [-4.2, 12.61, 15.49], [-6.31, 6.31, 15.49], [-6.31, 6.31, 18.46], [-4.2, 12.61, 18.46], [-4.2, 12.61, 21.43], [-6.31, 6.31, 21.43], [-2.3, 14.77, 24.41], [-4.22, 12.59, 24.39], [-3.59, 12.96, 28.0], [-6.17, 6.61, 27.25], [-6.3, 10.68, 6.71], [-4.2, 16.69, 6.54], [-0.0, 0.09, 9.37], [-6.3, 10.41, 9.49], [-6.31, 10.51, 12.51], [0.0, 0.0, 12.51], [0.0, 0.0, 15.49], [-6.31, 10.51, 15.49], [-6.31, 10.51, 18.46], [0.0, 0.0, 18.46], [0.0, 0.0, 21.43], [-6.31, 10.51, 21.43], [-6.51, 10.62, 24.43], [-8.41, 8.39, 24.42], [0.1, 0.23, 27.79], [-6.53, 10.79, 27.52], [2.1, 6.47, 6.71], [0.0, 4.08, 6.54], [-0.0, 4.3, 9.37], [2.1, 6.2, 9.49], [2.1, 6.31, 12.51], [0.0, 4.2, 12.51], [0.0, 4.2, 15.49], [2.1, 6.31, 15.49], [2.1, 6.31, 18.46], [0.0, 4.2, 18.46], [0.0, 4.2, 21.43], [2.1, 6.31, 21.43], [1.92, 6.38, 24.26], [-0.01, 4.2, 24.37], [-0.36, 4.2, 27.9], [2.13, 6.18, 28.17], [-2.1, 2.27, 6.71], [0.0, 8.29, 6.54], [-0.0, 8.5, 9.37], [2.1, 10.41, 9.49], [-2.1, 2.1, 12.51], [0.0, 8.41, 12.51], [0.0, 8.41, 15.49], [-2.1, 2.1, 15.49], [-2.1, 2.1, 18.46], [0.0, 8.41, 18.46], [0.0, 8.41, 21.43], [-2.1, 2.1, 21.43], [1.89, 10.55, 24.35], [0.0, 8.39, 24.36], [-0.5, 8.48, 28.03], [1.96, 10.35, 27.74], [-4.22, 6.18, 41.41], [-6.58, 6.7, 41.53], [-7.74, 9.03, 41.53], [-7.16, 7.86, 39.51], [-6.1, 9.95, 39.67], [-4.85, 7.46, 39.67], [-4.22, 6.18, 37.76], [-6.52, 6.57, 37.75], [-7.8, 9.14, 37.75], [-7.16, 7.86, 35.9], [-6.11, 9.96, 35.9], [-4.85, 7.44, 35.9], [-4.23, 6.19, 34.08], [-6.54, 6.59, 34.02], [-7.79, 9.12, 34.01], [-7.17, 7.84, 32.18], [-6.11, 9.94, 32.08], [-4.85, 7.38, 32.13], [-4.19, 6.04, 30.41], [-6.48, 6.55, 30.24], [-7.81, 9.05, 30.26], [-6.74, 11.22, 41.41], [-0.69, 3.33, 41.53], [-1.86, 5.66, 41.53], [-1.27, 4.5, 39.51], [-0.22, 6.58, 39.67], [1.03, 4.09, 39.67], [-6.74, 11.22, 37.76], [-0.63, 3.21, 37.75], [-1.92, 5.78, 37.75], [-1.28, 4.49, 35.9], [-0.22, 6.59, 35.9], [1.04, 4.07, 35.9], [-6.73, 11.23, 34.0], [-0.63, 3.24, 34.02], [-1.92, 5.78, 34.05], [-1.27, 4.56, 32.23], [-0.21, 6.64, 32.14], [1.02, 4.1, 32.11], [-6.78, 11.2, 30.31], [-0.65, 3.41, 30.3], [-1.89, 5.81, 30.27], [-0.85, 7.86, 41.41], [-3.21, 8.38, 41.53], [-4.38, 10.71, 41.53], [-3.8, 9.54, 39.51], [-2.74, 11.63, 39.67], [-1.49, 9.14, 39.67], [-0.85, 7.86, 37.76], [-3.16, 8.26, 37.75], [-4.44, 10.82, 37.75], [-3.8, 9.54, 35.9], [-2.75, 11.64, 35.9], [-1.49, 9.12, 35.9], [-0.85, 7.85, 34.06], [-3.18, 8.28, 34.03], [-4.43, 10.77, 34.02], [-3.81, 9.49, 32.17], [-2.75, 11.6, 32.17], [-1.5, 9.14, 32.18], [-0.82, 7.95, 30.38], [-3.13, 8.12, 30.3], [-4.44, 10.8, 30.3], [-3.38, 12.91, 41.41], [-5.73, 13.42, 41.53], [1.51, 7.34, 41.53], [2.09, 6.18, 39.51], [3.15, 8.27, 39.67], [-4.01, 14.18, 39.67], [-3.38, 12.9, 37.76], [-5.68, 13.3, 37.75], [1.45, 7.46, 37.75], [2.09, 6.17, 35.9], [3.14, 8.28, 35.9], [-4.01, 14.16, 35.9], [-3.39, 12.89, 34.05], [-5.69, 13.35, 34.0], [1.47, 7.42, 34.0], [2.11, 6.2, 32.11], [3.15, 8.34, 32.06], [-3.99, 14.15, 32.15], [-3.35, 12.86, 30.39], [-5.62, 13.22, 30.32], [1.43, 7.57, 30.32], [2.51, 9.54, 41.41], [0.15, 10.06, 41.53], [-1.01, 12.39, 41.53], [-0.43, 11.22, 39.51], [-3.58, 4.9, 39.67], [-2.33, 2.41, 39.67], [2.51, 9.54, 37.76], [0.21, 9.94, 37.75], [-1.08, 12.5, 37.75], [-0.43, 11.22, 35.9], [-3.59, 4.91, 35.9], [-2.33, 2.39, 35.9], [2.52, 9.53, 34.01], [0.21, 9.93, 34.06], [-1.09, 12.52, 34.07], [-0.45, 11.23, 32.32], [-3.59, 4.9, 32.22], [-2.35, 2.45, 32.15], [2.45, 9.71, 30.3], [0.11, 10.11, 30.34], [-1.09, 12.35, 30.3]], "largest_force_eV_per_A": 0.03}, "notes_on_the_results": {"warnings": ["The Fermi level has reached r²SCAN's own valence band, whose carriers hold it back, so the barriers are less sure. The edges are read just behind the relaxed atoms.", "A negative barrier's size isn't reliable, since the edges were corrected after the charge had settled, and the k-mesh misses the band's extremum. It means that there is little or no barrier, and that the other is about the gap.", "The joined cell has rearranged, moving an atom of Ge in GeTe by 1.3 Å, and another search could end elsewhere."]}, "run_times": ["structure search with the learned potential PET-MAD and D3 (201 atoms): 290 s on 16 vCPUs (AMD EPYC).", "r²SCAN+rVV10 potentials and edges of a bulk crystal in our DFT code (2 atoms): 3 s on 16 vCPUs (AMD EPYC).", "HSE06 band edges of a bulk crystal in our DFT code (2 atoms): 5 s on 16 vCPUs (AMD EPYC).", "r²SCAN+rVV10 relaxation of a slab in our DFT code, 3 runs (96 to 201 atoms): 94 to 1,327 s each on 16 vCPUs (AMD EPYC, Intel Xeon).", "r²SCAN+rVV10 single point of a slab in our DFT code (201 atoms): 483 s on 60 vCPUs (AMD EPYC).", "r²SCAN+rVV10 single point of a slab in our DFT code, 2 runs (96 to 105 atoms): 169 s each on 16 vCPUs (AMD EPYC, Intel Xeon)."]}